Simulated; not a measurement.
{"material": "Fm-3m Cu(110) on Pbcn MgNb₂O₆(010)", "family": "metals on semiconductors and insulators", "design": {"substrate": "MgNb2O6", "film": "Cu", "fit": 1}, "method": "One abrupt interface between two stoichiometric slabs in vacuum, at 0 K, with the film strained to the substrate. Indices are on the axes of each space group's standard setting. Each crystal was relaxed beforehand in r²SCAN+rVV10 in VASP. The learned potential PET-MAD ranked its faces and endings, and with D3 chose the arrangement, and but for magnetic metals and some other magnets set the film's thinning and inner displacements and each slab's far face, which DFT holds as they are. r²SCAN+rVV10 in our DFT code (PAW, 480 eV, dipole correction) relaxed up to 6 Å on each side of the interface, and the same atoms of each slab alone, for up to three pairs of endings. The values are those of the pair with the highest work of separation less the cost of its two cuts, which is the potential's less what the bare slabs gain in DFT. Band edges are those of the unstrained bulk crystals in HSE06, plus any spin–orbit shift from r²SCAN in VASP, lined up by the atoms' potentials in each slab's middle, and followed to the interface along any field there.", "check_against_measurements": {"summary": "The barriers were compared with published measurements on 249 pairs, whatever face was measured and with a pair's two barriers related by its measured gap, and were 0.45 eV off for electrons and 0.53 for holes (root mean square), with the largest misses on wide gaps. Their differences between two substrates under one metal beat predicting none, though for electrons only narrowly without the gaps of over 5 eV, but those between two metals on one substrate didn't: they were 0.44 eV off against 0.38, though 70% of those measured at 0.2 eV or more had the right sign. The works were compared with those of 62 pairs, mostly from liquid drops on ceramics or glass and then raised by 28% (the median by which the solid metals' calculated surface energies exceed their liquids' measured surface tensions), and were 0.76 J/m² too high on average, most of all on nitrides, SiC and diamond, and their differences were worse than predicting none (1.04 against 0.54 J/m²). The dipole is unchecked. Where two metals' barriers were calculated to differ by 0.65 eV or more, the measured difference was typically a third of that, so a ranking of metals is the calculation's, and may not hold in real contacts. The 25 electron barriers that were calculated at 0.6 eV or less, with 1.5 eV or more for holes, were 0.5 eV too low on average. About a fifth of the library was added after this comparison: most of its magnets, ordered alloys and semimetals, every crystal of over 24 atoms, and those with Pr, Nd or a noble gas. Eleven electron barriers with those metals, seven of them Cr's, were then 0.77 eV off, or 0.43 without Cr on BN, which was 2.2 eV too low. Three more were stopped unfinished.", "properties": {"electron barrier": {"bar": "missed, with an error in a change of substrate of 0.63 eV, against a bar of 0.40 and 1.31 for predicting no change", "least_change_taken_as_resolved": "0.65 eV"}, "hole barrier": {"bar": "missed, with an error in a change of substrate of 0.80 eV, against a bar of 0.40 and 1.71 for predicting no change", "least_change_taken_as_resolved": "0.8 eV"}}, "failed": {"a barrier's change between two metals on one substrate": "an error of 0.44 eV, against a bar of 0.40 and 0.38 for predicting no change", "work of separation": "an error in a change of 1.04 J/m², against a bar of 0.45 and 0.54 for predicting no change"}}, "known_limit": "Against measurements of liquid metals on crystals with a gap, this method's works of separation did worse than predicting no change. They are those of ideal, clean faces, and can be many times the measured ones, above all on diamond, SiC and nitrides.", "warnings": ["Only those faces of MgNb₂O₆ that have small cells were tried, so it may have one of lower energy.", "Nothing tests how far the two crystals would react in time, or whether this interface could be grown. Other faces, endings or oxygen contents can give very different values."], "substrate": {"formula": "MgNb2O6", "space_group": "Pbcn", "lattice_lengths_A": [14.157, 5.684, 5.014], "face": "(010)", "cells_in_the_ending": 1, "outer_planes_before_relaxing": "O₆, MgNb₂ at 0.4 Å, MgNb₂ at 1.2 Å, O₆ at 1.6 Å", "on_the_relaxed_bare_face": "each element's outermost atom lies at a depth of 0.0 Å for O, 0.7 Å for Mg and 0.8 Å for Nb", "hse06_gap_eV": 5.18, "r2scan_rvv10_gap_without_spin_orbit_coupling_eV": 4.09, "spin_orbit_coupling_included": true, "bare_ionisation_energy_eV": 8.53, "bare_electron_affinity_eV": 3.35}, "film": {"formula": "Cu", "space_group": "Fm-3m", "lattice_lengths_A": [3.569, 3.569, 3.569], "face": "(110)", "cells_in_the_ending": 1, "outer_planes_before_relaxing": "Cu, Cu at 1.3 Å, Cu at 2.5 Å", "note": "The lattice lengths are the unstrained crystal's, and the bare levels the strained film's.", "bare_work_function_eV": 4.57}, "fit": "8 cells of Cu(110) on 1 of MgNb₂O₆(010), with [1-10] along [001], in 71.0 Å² and 206 atoms; the film is strained by −0.7% and −0.9% in the plane and +0.8% along its normal", "values": {"electron_barrier_eV": 1.1, "hole_barrier_eV": 4.09, "work_of_separation_J_per_m2": 1.11, "shortest_distance_across_A": 1.93, "interface_dipole_eV": 0.12}, "standard_errors": {}, "definitions": {"electron_barrier_eV": "The substrate's conduction edge less the Fermi level.", "hole_barrier_eV": "The Fermi level less the substrate's valence edge.", "work_of_separation_J_per_m2": "The energy to part the interface into two relaxed slabs, with the film still strained.", "shortest_distance_across_A": "The shortest distance between an atom of the substrate and one of the film.", "interface_dipole_eV": "How far joining raises the film's levels against the substrate's, from where a common vacuum level puts them."}, "search": ["the learned potential PET-MAD, with D3's dispersion, relaxed 32 placings, and has a work of separation of 1.39 J/m² for this one", "MgNb₂O₆ ends, before relaxing and in one cell of its face, in O₆, MgNb₂ at 0.4 Å, MgNb₂ at 1.2 Å, O₆ at 1.6 Å"], "other_endings": [], "bonding": "shortest distance across 1.93 Å (Cu–O, the film's atom first); contacts within 1.17 times their covalent radii and 0.7 Å of both atoms' shortest: Cu–O 8.5 per nm² at 1.93–2.26 Å, Cu–Nb 2.8 per nm² at 2.75–2.87 Å, Cu–Mg 1.4 per nm² at 3.04 Å", "structure": {"cell_A": [[5.014, 0.0, 0.0], [0.0, 14.157, 0.0], [0.0, 0.0, 44.8]], "symbols": "O O O O O O Mg Nb Nb Nb Nb Mg O O O O O O O O O O O O Mg Nb Nb Nb Nb Mg O O O O O O O O O O O O Mg Nb Nb Nb Nb Mg O O O O O O O O O O O O Mg Nb Nb Nb Nb Mg O O O O O O O O O O O O Mg Nb Nb Nb Nb Mg O O O O O O O O O O O O Mg Nb Nb Nb Nb Mg O O O O O O O O O O O O Mg Nb Nb Nb Nb Mg O O O O O O Cu Cu Cu Cu Cu Cu Cu Cu Cu Cu Cu Cu Cu Cu Cu Cu Cu Cu Cu Cu Cu Cu Cu Cu Cu Cu Cu Cu Cu Cu Cu Cu Cu Cu Cu Cu Cu Cu Cu Cu Cu Cu Cu Cu Cu Cu Cu Cu Cu Cu Cu Cu Cu Cu Cu Cu Cu Cu Cu Cu Cu Cu Cu Cu Cu Cu Cu Cu Cu Cu Cu Cu Cu Cu Cu Cu Cu Cu Cu Cu", "substrate_atoms": 126, "positions_from_the_learned_potential_A": [[2.48, 12.82, 6.52], [0.02, 1.33, 6.51], [2.83, 8.29, 6.67], [4.68, 5.86, 6.68], [4.82, 10.65, 6.66], [2.7, 3.51, 6.65], [1.25, 7.08, 7.18], [1.22, 11.85, 7.33], [1.28, 2.31, 7.32], [3.79, 9.37, 7.74], [3.72, 4.78, 7.74], [3.76, 14.15, 7.75], [2.22, 10.54, 8.27], [0.28, 3.61, 8.27], [0.31, 13.08, 8.29], [2.19, 1.08, 8.29], [0.36, 8.43, 8.26], [2.14, 5.73, 8.27], [4.64, 5.75, 9.44], [2.88, 8.4, 9.44], [4.62, 1.17, 9.48], [2.89, 12.98, 9.48], [2.84, 3.6, 9.54], [4.68, 10.55, 9.54], [1.25, 14.16, 9.82], [1.21, 4.85, 9.95], [1.29, 9.31, 9.95], [3.76, 2.26, 10.63], [3.76, 11.9, 10.63], [3.76, 7.08, 10.75], [0.38, 3.47, 11.03], [2.13, 10.68, 11.03], [2.06, 5.97, 11.07], [0.44, 8.19, 11.07], [2.16, 1.33, 11.12], [0.35, 12.82, 11.12], [2.87, 12.81, 12.3], [4.65, 1.34, 12.3], [2.95, 8.2, 12.35], [4.57, 5.96, 12.35], [4.61, 10.7, 12.4], [2.91, 3.46, 12.4], [1.25, 7.08, 12.64], [1.24, 11.9, 12.75], [1.26, 2.26, 12.75], [3.75, 9.33, 13.5], [3.77, 4.82, 13.5], [3.76, 0.0, 13.61], [2.1, 10.53, 13.84], [0.4, 3.62, 13.84], [0.44, 13.04, 13.9], [2.07, 1.12, 13.9], [0.36, 8.42, 13.95], [2.15, 5.73, 13.95], [4.65, 5.73, 15.14], [2.87, 8.42, 15.14], [4.57, 1.12, 15.19], [2.95, 13.04, 15.19], [2.91, 3.62, 15.25], [4.61, 10.53, 15.25], [1.25, 0.0, 15.48], [1.26, 4.82, 15.59], [1.24, 9.33, 15.59], [3.77, 2.26, 16.34], [3.75, 11.9, 16.34], [3.76, 7.08, 16.45], [0.4, 3.46, 16.69], [2.1, 10.7, 16.69], [2.07, 5.96, 16.74], [0.44, 8.2, 16.74], [2.15, 1.34, 16.79], [0.36, 12.81, 16.79], [2.87, 12.81, 17.99], [4.65, 1.34, 17.99], [2.95, 8.2, 18.03], [4.57, 5.96, 18.03], [4.61, 10.7, 18.09], [2.91, 3.46, 18.09], [1.25, 7.08, 18.33], [1.24, 11.9, 18.44], [1.26, 2.26, 18.44], [3.75, 9.33, 19.18], [3.77, 4.82, 19.18], [3.76, 0.0, 19.29], [2.1, 10.53, 19.53], [0.4, 3.62, 19.53], [0.44, 13.04, 19.58], [2.07, 1.12, 19.58], [0.36, 8.42, 19.63], [2.15, 5.73, 19.63], [4.64, 5.73, 20.86], [2.86, 8.41, 20.85], [4.58, 1.12, 20.87], [2.95, 13.05, 20.88], [2.91, 3.61, 20.93], [4.64, 10.55, 20.91], [1.26, 0.02, 21.14], [1.25, 4.83, 21.25], [1.25, 9.31, 21.26], [3.77, 2.26, 21.99], [3.8, 11.91, 21.97], [3.74, 7.05, 22.13], [0.4, 3.45, 22.41], [2.16, 10.7, 22.4], [2.04, 5.95, 22.42], [0.38, 8.24, 22.44], [2.17, 1.33, 22.5], [0.4, 12.83, 22.48], [2.91, 12.83, 23.69], [4.69, 1.3, 23.65], [2.86, 8.15, 23.68], [4.58, 5.95, 23.79], [4.69, 10.72, 23.68], [2.86, 3.49, 23.75], [1.2, 7.1, 24.03], [1.32, 11.89, 24.08], [1.24, 2.28, 24.1], [3.75, 9.38, 24.63], [3.7, 4.8, 24.85], [3.78, 0.04, 24.83], [2.22, 10.56, 25.22], [0.2, 3.44, 25.26], [0.39, 12.98, 25.24], [2.25, 1.28, 25.3], [0.18, 8.43, 25.33], [2.16, 5.77, 25.25], [3.72, 7.69, 38.29], [2.47, 9.46, 37.14], [3.72, 7.69, 35.84], [2.47, 9.46, 34.59], [3.72, 7.69, 33.35], [2.47, 9.46, 32.09], [3.72, 7.68, 30.85], [2.47, 9.47, 29.59], [3.7, 7.72, 28.34], [2.46, 9.57, 27.06], [3.72, 4.15, 38.29], [2.47, 5.92, 37.14], [3.72, 4.15, 35.84], [2.47, 5.92, 34.59], [3.72, 4.15, 33.35], [2.47, 5.91, 32.08], [3.72, 4.14, 30.82], [2.47, 5.91, 29.58], [3.71, 4.15, 28.23], [2.49, 5.96, 27.12], [3.72, 0.61, 38.29], [2.47, 2.38, 37.14], [3.72, 0.62, 35.84], [2.47, 2.38, 34.59], [3.72, 0.61, 33.35], [2.47, 2.39, 32.07], [3.72, 0.63, 30.83], [2.48, 2.39, 29.52], [3.75, 0.61, 28.27], [2.48, 2.3, 27.03], [3.72, 11.23, 38.29], [2.47, 13.0, 37.14], [3.72, 11.23, 35.84], [2.47, 13.0, 34.59], [3.72, 11.23, 33.35], [2.47, 13.01, 32.09], [3.72, 11.24, 30.86], [2.47, 13.0, 29.61], [3.75, 11.2, 28.33], [2.46, 12.96, 27.22], [1.22, 7.69, 38.29], [4.98, 9.46, 37.14], [1.22, 7.69, 35.84], [4.97, 9.46, 34.59], [1.21, 7.69, 33.35], [4.97, 9.46, 32.09], [1.21, 7.69, 30.87], [4.98, 9.45, 29.59], [1.25, 7.71, 28.38], [4.97, 9.35, 27.1], [1.22, 4.15, 38.29], [4.98, 5.92, 37.14], [1.22, 4.15, 35.84], [4.97, 5.92, 34.59], [1.21, 4.15, 33.35], [4.97, 5.91, 32.09], [1.21, 4.14, 30.84], [4.97, 5.92, 29.6], [1.24, 4.14, 28.33], [5.0, 5.96, 27.18], [1.22, 0.61, 38.29], [4.98, 2.38, 37.14], [1.22, 0.62, 35.84], [4.97, 2.38, 34.59], [1.21, 0.61, 33.35], [4.97, 2.38, 32.07], [1.22, 0.63, 30.84], [4.97, 2.39, 29.52], [1.2, 0.62, 28.33], [4.98, 2.45, 27.03], [1.22, 11.23, 38.29], [4.98, 13.0, 37.14], [1.22, 11.23, 35.84], [4.97, 13.0, 34.59], [1.21, 11.23, 33.35], [4.97, 13.01, 32.08], [1.22, 11.24, 30.87], [4.97, 13.01, 29.58], [1.19, 11.21, 28.38], [4.97, 12.97, 27.13]], "relaxed_positions_A": [[2.48, 12.82, 6.52], [0.02, 1.33, 6.51], [2.83, 8.29, 6.67], [4.68, 5.86, 6.68], [4.82, 10.65, 6.66], [2.7, 3.51, 6.65], [1.25, 7.08, 7.18], [1.22, 11.85, 7.33], [1.28, 2.31, 7.32], [3.79, 9.37, 7.74], [3.72, 4.78, 7.74], [3.76, 14.15, 7.75], [2.22, 10.54, 8.27], [0.28, 3.61, 8.27], [0.31, 13.08, 8.29], [2.19, 1.08, 8.29], [0.36, 8.43, 8.26], [2.14, 5.73, 8.27], [4.64, 5.75, 9.44], [2.88, 8.4, 9.44], [4.62, 1.17, 9.48], [2.89, 12.98, 9.48], [2.84, 3.6, 9.54], [4.68, 10.55, 9.54], [1.25, 14.16, 9.82], [1.21, 4.85, 9.95], [1.29, 9.31, 9.95], [3.76, 2.26, 10.63], [3.76, 11.9, 10.63], [3.76, 7.08, 10.75], [0.38, 3.47, 11.03], [2.13, 10.68, 11.03], [2.06, 5.97, 11.07], [0.44, 8.19, 11.07], [2.16, 1.33, 11.12], [0.35, 12.82, 11.12], [2.87, 12.81, 12.3], [4.65, 1.34, 12.3], [2.95, 8.2, 12.35], [4.57, 5.96, 12.35], [4.61, 10.7, 12.4], [2.91, 3.46, 12.4], [1.25, 7.08, 12.64], [1.24, 11.9, 12.75], [1.26, 2.26, 12.75], [3.75, 9.33, 13.5], [3.77, 4.82, 13.5], [3.76, 0.0, 13.61], [2.1, 10.53, 13.84], [0.4, 3.62, 13.84], [0.44, 13.04, 13.9], [2.07, 1.12, 13.9], [0.36, 8.42, 13.95], [2.15, 5.73, 13.95], [4.65, 5.73, 15.14], [2.87, 8.42, 15.14], [4.57, 1.12, 15.19], [2.95, 13.04, 15.19], [2.91, 3.62, 15.25], [4.61, 10.53, 15.25], [1.25, 0.0, 15.48], [1.26, 4.82, 15.59], [1.24, 9.33, 15.59], [3.77, 2.26, 16.34], [3.75, 11.9, 16.34], [3.76, 7.08, 16.45], [0.4, 3.46, 16.69], [2.1, 10.7, 16.69], [2.07, 5.96, 16.74], [0.44, 8.2, 16.74], [2.15, 1.34, 16.79], [0.36, 12.81, 16.79], [2.87, 12.81, 17.99], [4.65, 1.34, 17.99], [2.95, 8.2, 18.03], [4.57, 5.96, 18.03], [4.61, 10.7, 18.09], [2.91, 3.46, 18.09], [1.25, 7.08, 18.33], [1.24, 11.9, 18.44], [1.26, 2.26, 18.44], [3.75, 9.33, 19.18], [3.77, 4.82, 19.18], [3.76, 0.0, 19.29], [2.1, 10.53, 19.53], [0.4, 3.62, 19.53], [0.44, 13.04, 19.58], [2.07, 1.12, 19.58], [0.36, 8.42, 19.63], [2.15, 5.73, 19.63], [4.65, 5.73, 20.84], [2.86, 8.42, 20.84], [4.58, 1.14, 20.85], [2.95, 13.04, 20.86], [2.91, 3.62, 20.93], [4.63, 10.54, 20.92], [1.26, 0.02, 21.16], [1.26, 4.82, 21.28], [1.25, 9.33, 21.29], [3.77, 2.25, 22.02], [3.79, 11.93, 21.99], [3.75, 7.06, 22.16], [0.4, 3.46, 22.41], [2.14, 10.7, 22.38], [2.05, 5.96, 22.42], [0.4, 8.23, 22.45], [2.17, 1.33, 22.48], [0.38, 12.83, 22.45], [2.89, 12.85, 23.65], [4.69, 1.3, 23.63], [2.88, 8.16, 23.73], [4.6, 5.96, 23.81], [4.66, 10.75, 23.72], [2.86, 3.47, 23.78], [1.21, 7.12, 24.08], [1.29, 11.89, 24.11], [1.26, 2.29, 24.13], [3.76, 9.38, 24.71], [3.72, 4.82, 24.88], [3.77, 0.03, 24.83], [2.2, 10.62, 25.2], [0.22, 3.41, 25.28], [0.39, 13.02, 25.25], [2.23, 1.26, 25.31], [0.23, 8.47, 25.34], [2.18, 5.78, 25.26], [3.73, 7.65, 38.38], [2.48, 9.42, 37.23], [3.73, 7.65, 35.94], [2.47, 9.42, 34.69], [3.73, 7.65, 33.44], [2.47, 9.42, 32.17], [3.73, 7.64, 30.92], [2.47, 9.43, 29.66], [3.7, 7.67, 28.38], [2.47, 9.48, 27.14], [3.73, 4.11, 38.38], [2.48, 5.88, 37.23], [3.73, 4.11, 35.94], [2.47, 5.88, 34.69], [3.73, 4.11, 33.44], [2.47, 5.87, 32.16], [3.73, 4.1, 30.88], [2.47, 5.87, 29.64], [3.7, 4.11, 28.28], [2.47, 5.92, 27.16], [3.73, 0.57, 38.38], [2.48, 2.34, 37.23], [3.73, 0.57, 35.94], [2.47, 2.34, 34.69], [3.73, 0.57, 33.44], [2.47, 2.35, 32.15], [3.73, 0.59, 30.9], [2.48, 2.34, 29.59], [3.75, 0.57, 28.32], [2.48, 2.26, 27.09], [3.73, 11.19, 38.38], [2.48, 12.96, 37.23], [3.73, 11.19, 35.94], [2.47, 12.96, 34.69], [3.73, 11.19, 33.44], [2.47, 12.97, 32.17], [3.73, 11.19, 30.91], [2.47, 12.96, 29.68], [3.76, 11.15, 28.37], [2.48, 12.93, 27.29], [1.22, 7.65, 38.38], [4.98, 9.42, 37.23], [1.22, 7.65, 35.94], [4.98, 9.42, 34.69], [1.22, 7.65, 33.44], [4.98, 9.42, 32.17], [1.22, 7.64, 30.93], [4.99, 9.4, 29.65], [1.24, 7.65, 28.41], [4.99, 9.33, 27.15], [1.22, 4.11, 38.38], [4.98, 5.88, 37.23], [1.22, 4.11, 35.94], [4.98, 5.88, 34.69], [1.22, 4.11, 33.44], [4.98, 5.87, 32.17], [1.22, 4.1, 30.9], [4.98, 5.88, 29.66], [1.24, 4.1, 28.37], [4.97, 5.89, 27.23], [1.22, 0.57, 38.38], [4.98, 2.34, 37.23], [1.22, 0.57, 35.94], [4.98, 2.34, 34.69], [1.22, 0.57, 33.44], [4.98, 2.34, 32.16], [1.22, 0.59, 30.9], [4.97, 2.36, 29.59], [1.2, 0.58, 28.37], [4.97, 2.41, 27.09], [1.22, 11.19, 38.38], [4.98, 12.96, 37.23], [1.22, 11.19, 35.94], [4.98, 12.96, 34.69], [1.22, 11.19, 33.44], [4.98, 12.97, 32.16], [1.22, 11.19, 30.93], [4.98, 12.96, 29.63], [1.21, 11.16, 28.42], [4.99, 12.93, 27.16]], "largest_force_eV_per_A": 0.05}, "run_times": ["structure search with the learned potential PET-MAD and D3 (206 atoms): 521 s on 16 vCPUs (AMD EPYC).", "r²SCAN+rVV10 potentials and edges of a bulk crystal in our DFT code (36 atoms): 7 s on 16 vCPUs (AMD EPYC).", "HSE06 band edges of a bulk crystal in our DFT code (36 atoms): 15 s on 60 vCPUs (AMD EPYC).", "r²SCAN+rVV10 relaxation of a slab in our DFT code, 3 runs (80 to 206 atoms): 109 to 1,838 s each on 16 vCPUs (AMD EPYC).", "r²SCAN+rVV10 single point of a slab in our DFT code, 3 runs (80 to 206 atoms): 86 to 567 s each on 16 vCPUs (AMD EPYC)."]}